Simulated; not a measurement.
{"formula": "CuGa5S8", "space_group": "C2", "property": "orbital make-up of the electronic states", "method": {"name": "r²SCAN, with Löwdin's projections of the states", "program": "our DFT code", "known_error": "In our tests on 61 crystals, our DFT code and VASP agreed within 0.05 eV on a centre and 1 point on a share nine times in ten, but another choice of orbitals often changes a share by 10 to 60% of itself, and typically moves a centre by 0.1 eV, or by 0.3 for an early metal's d and 0.7 for a metal's p."}, "notes": ["Our DFT code projects the states on free atoms' orbitals, made orthogonal by Löwdin's method, and our own script averages over energy, so counts and shares are approximate.", "A shell's centre is the mean energy of the middle 80% of its filled states, over all its element's atoms, and its marks are the means around their 10% and 90% points. Its count includes its share of the bonds, so a formally empty shell has one too.", "Energies are from the valence-band top, and states are counted down to −12 eV, or −17 for Ga 4s, Ga 4p and S 3p. A shell may have gaps between its marks, so its centre is a mean and needn't be a level. Weight in a distant band can pull a mark far out, and the centre too.", "The shares of the highest filled and the lowest empty state are means over any states that are degenerate with them. Those within 0.3 eV can differ, since a flatter band nearby can outweigh that state.", "The rest of the states lies in shells that aren't named, such as most elements' outer s, or in no orbital, as between the atoms. Most metals' empty p shells aren't projected on, so their neighbours' counts and shares take in part of that weight.", "The remaining notes are on the crystal's structure and ground state.", "r²SCAN puts Cu's and Ag's filled d levels too high, so such a compound's gap is typically 0.6 to 1.1 eV too narrow, and can close."], "structure": {"cell": {"a": 7.456, "b": 10.42, "c": 7.452, "beta": 90.22}, "sites": [["Cu", "2a", 0, 0, 0], ["Ga", "2a", 0, 0.5124, 0], ["Ga", "2b", 0, 0.5002, 0.5], ["Ga", "2b", 0, 0.9876, 0.5], ["Ga", "4c", 0.2368, 0.7505, 0.2433], ["S", "4c", 0.0011, 0.3717, 0.2482], ["S", "4c", 0.012, 0.8708, 0.7521], ["S", "4c", 0.2472, 0.1271, 0.4948], ["S", "4c", 0.2471, 0.1297, 0.006]], "relaxed_in": "r²SCAN", "starting_structure": "a guess, made by putting other elements into another crystal's structure, and relaxing or resizing it with learned potentials"}, "values": {"filled_shells": {"Cu 3d": {"electrons_per_atom": 9.7, "centre_eV": -1.25, "lower_mark_eV": -3.3, "upper_mark_eV": -0.2}, "Ga 4s": {"electrons_per_atom": 1.0, "centre_eV": -8.37, "lower_mark_eV": -14.4, "upper_mark_eV": -4.9}, "Ga 4p": {"electrons_per_atom": 1.7, "centre_eV": null, "lower_mark_eV": null, "upper_mark_eV": -2.8}, "S 3p": {"electrons_per_atom": 4.6, "centre_eV": -3.59, "lower_mark_eV": -6.6, "upper_mark_eV": -1.5}}, "shares_within_0.3_eV_of_the_valence_band_top_percent": {"Cu 3d": 53, "S 3p": 41, "Ga 4p": 2, "Ga 4s": 1, "the rest": 3}, "shares_within_0.3_eV_of_the_conduction_band_bottom_percent": {"Ga 4s": 44, "S 3p": 22, "Ga 4p": 10, "Cu 3d": 1, "the rest": 23}, "shares_of_the_highest_filled_state_percent": {"S 3p": 47, "Cu 3d": 47, "Ga 4p": 1, "Ga 4s": 1, "the rest": 4}, "shares_of_the_lowest_empty_state_percent": {"Ga 4s": 47, "S 3p": 19, "Ga 4p": 8, "Cu 3d": 1, "the rest": 25}}, "ground_state": {"method": "r²SCAN", "program": "our DFT code", "energy_above_hull_meV_per_atom": 0, "magnetic_order": "none"}, "notes_on_the_results": {"notes": ["Part of Ga 4p lies far down, among the s bands, which pull its lower mark down to −14.0 eV, and can pull its centre too, which comes out at −6.94 eV, so neither is given as a value."]}, "run_times": {"this_property": ["Our DFT code, r²SCAN single point with density of states (14 atoms, 4×4×4 k-mesh, 648-point k-mesh for the density of states): 44 s on 16 vCPUs (AMD EPYC)."]}}